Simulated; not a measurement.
{"series": "A free film of polar orthorhombic (Pca2₁) HfO2 with (111) faces, at its crystal's own lattice, with 4 × (H2O taken up) on each face of the cell, with 1 × (H⁺ taken off on the polarisation's positive face and H⁺ added on its negative one) in the cell", "what_changes": "the thickness", "about": "These values are gathered from the members' own records, and the series may have further members that aren't given here. A pair of members is compared in the methods that have both. The methods disagree on it if two put it in opposite orders, each by more than any stated margin, and it's otherwise too close to tell if one is within that margin. Signs are counted likewise. A percentage is null where the mean size is within the margin. Agreement between methods doesn't show that they're right.", "quantities": [{"quantity": "the mean surface energy of its two faces, against free H2O at 0 K, in J/m²", "methods_and_checks": ["Single points, in VASP unless another code is named, on r²SCAN+rVV10 structures that the learned potential PET-MAD searched, at 0 K with static nuclei. One-shot HSE06 is HSE06's energy and levels on r²SCAN+rVV10's orbitals, without self-consistency. It hasn't been checked against measurements. A search with twice the effort, from another seed, found a lower form, by over 0.02 J/m², in 3 of 34 films with an ending or moved ions that keep their phase. The largest gain was 0.09 J/m², or 8% of their mean surface energy. The records give the forms so found, but a film with no such start may have missed as much."], "members": [{"member": "2 layers", "note": "The first empty level of the film lies so near the vacuum's that it may be a state of the vacuum. Its polar shift is only rough, and can be off by up to 40% of the crystal's. It's taken from its middle cations' bonded anions alone, as the film is too thin or too rearranged for their whole cages. Some of its molecules are on no cation, and its levels depend on how those are turned, so they aren't compared.", "r²SCAN+rVV10": -0.281, "r²SCAN": -0.31, "PBEsol": -0.392, "LDA": -0.721, "one-shot HSE06": -0.177, "HSE06": -0.185}, {"member": "3 layers", "note": "The first empty level of the film lies so near the vacuum's that it may be a state of the vacuum. Some of its molecules are on no cation, and its levels depend on how those are turned, so they aren't compared.", "r²SCAN+rVV10": -0.306, "r²SCAN": -0.34, "PBEsol": -0.421, "LDA": -0.753, "one-shot HSE06": -0.206, "HSE06": -0.213}, {"member": "4 layers", "note": "The first empty level of the film lies so near the vacuum's that it may be a state of the vacuum. Some of its molecules are on no cation, and its levels depend on how those are turned, so they aren't compared.", "r²SCAN+rVV10": -0.295, "r²SCAN": -0.324, "PBEsol": -0.397, "LDA": -0.744, "one-shot HSE06": -0.185}, {"member": "5 layers", "note": "The first empty level of the film lies so near the vacuum's that it may be a state of the vacuum. Some of its molecules are on no cation, and its levels depend on how those are turned, so they aren't compared.", "r²SCAN+rVV10": -0.294, "r²SCAN": -0.331, "PBEsol": -0.414, "LDA": -0.746, "one-shot HSE06": -0.199}, {"member": "8 layers", "note": "The first empty level of the film lies so near the vacuum's that it may be a state of the vacuum. Some of its molecules are on no cation, and its levels depend on how those are turned, so they aren't compared.", "r²SCAN+rVV10": -0.293, "r²SCAN": -0.33, "PBEsol": -0.414, "LDA": -0.746, "one-shot HSE06": -0.199}, {"member": "10 layers", "note": "The first empty level of the film lies so near the vacuum's that it may be a state of the vacuum. Some of its molecules are on no cation, and its levels depend on how those are turned, so they aren't compared.", "r²SCAN+rVV10": -0.292, "r²SCAN": -0.33, "PBEsol": -0.413, "LDA": -0.743, "one-shot HSE06": -0.198}], "agreement": {"margin": 0.02, "all methods": {"on_each_member's_sign": {"agree": 6, "disagree": 0}, "on_each_pair's_order": {"agree": 1, "disagree": 0, "too_close_to_tell": 14}}, "r²SCAN against r²SCAN+rVV10": {"on_each_member's_sign": {"agree": 6, "disagree": 0}, "on_each_pair's_order": {"agree": 1, "disagree": 0, "too_close_to_tell": 14}, "mean_difference": -0.034, "mean_absolute_difference_as_percent_of_the_mean_size": 11.6, "mean_absolute_difference_in_changes_between_members_as_percent_of_their_mean_size": null}, "PBEsol against r²SCAN+rVV10": {"on_each_member's_sign": {"agree": 6, "disagree": 0}, "on_each_pair's_order": {"agree": 1, "disagree": 0, "too_close_to_tell": 14}, "mean_difference": -0.115, "mean_absolute_difference_as_percent_of_the_mean_size": 39.2, "mean_absolute_difference_in_changes_between_members_as_percent_of_their_mean_size": null}, "LDA against r²SCAN+rVV10": {"on_each_member's_sign": {"agree": 6, "disagree": 0}, "on_each_pair's_order": {"agree": 1, "disagree": 0, "too_close_to_tell": 14}, "mean_difference": -0.449, "mean_absolute_difference_as_percent_of_the_mean_size": 152.9, "mean_absolute_difference_in_changes_between_members_as_percent_of_their_mean_size": null}, "one-shot HSE06 against r²SCAN+rVV10": {"on_each_member's_sign": {"agree": 6, "disagree": 0}, "on_each_pair's_order": {"agree": 1, "disagree": 0, "too_close_to_tell": 14}, "mean_difference": 0.0995, "mean_absolute_difference_as_percent_of_the_mean_size": 33.9, "mean_absolute_difference_in_changes_between_members_as_percent_of_their_mean_size": null}, "HSE06 against r²SCAN+rVV10": {"on_each_member's_sign": {"agree": 2, "disagree": 0}, "on_each_pair's_order": {"agree": 1, "disagree": 0}, "mean_difference": 0.0945, "mean_absolute_difference_as_percent_of_the_mean_size": 32.2, "mean_absolute_difference_in_changes_between_members_as_percent_of_their_mean_size": 12.0}}}, {"quantity": "the film's energy over the compound's usual crystal, against free H2O at 0 K, in meV per cation", "methods_and_checks": ["Single points, in VASP unless another code is named, on r²SCAN+rVV10 structures that the learned potential PET-MAD searched, at 0 K with static nuclei. One-shot HSE06 is HSE06's energy and levels on r²SCAN+rVV10's orbitals, without self-consistency. It hasn't been checked against measurements. A search with twice the effort, from another seed, found a lower form, by over 0.02 J/m², in 3 of 34 films with an ending or moved ions that keep their phase. The largest gain was 0.09 J/m², or 8% of their mean surface energy. The records give the forms so found, but a film with no such start may have missed as much."], "members": [{"member": "2 layers", "note": "The first empty level of the film lies so near the vacuum's that it may be a state of the vacuum. Its polar shift is only rough, and can be off by up to 40% of the crystal's. It's taken from its middle cations' bonded anions alone, as the film is too thin or too rearranged for their whole cages. Some of its molecules are on no cation, and its levels depend on how those are turned, so they aren't compared.", "r²SCAN+rVV10": -151.8, "r²SCAN": -155.8, "PBEsol": -214.8, "LDA": -456.4, "one-shot HSE06": -52.5, "HSE06": -57.0}, {"member": "3 layers", "note": "The first empty level of the film lies so near the vacuum's that it may be a state of the vacuum. Some of its molecules are on no cation, and its levels depend on how those are turned, so they aren't compared.", "r²SCAN+rVV10": -98.1, "r²SCAN": -97.2, "PBEsol": -136.9, "LDA": -303.4, "one-shot HSE06": -24.5, "HSE06": -27.3}, {"member": "4 layers", "note": "The first empty level of the film lies so near the vacuum's that it may be a state of the vacuum. Some of its molecules are on no cation, and its levels depend on how those are turned, so they aren't compared.", "r²SCAN+rVV10": -58.6, "r²SCAN": -51.8, "PBEsol": -79.0, "LDA": -212.3, "one-shot HSE06": 6.9}, {"member": "5 layers", "note": "The first empty level of the film lies so near the vacuum's that it may be a state of the vacuum. Some of its molecules are on no cation, and its levels depend on how those are turned, so they aren't compared.", "r²SCAN+rVV10": -37.7, "r²SCAN": -31.2, "PBEsol": -56.0, "LDA": -160.4, "one-shot HSE06": 16.0}, {"member": "8 layers", "note": "The first empty level of the film lies so near the vacuum's that it may be a state of the vacuum. Some of its molecules are on no cation, and its levels depend on how those are turned, so they aren't compared.", "r²SCAN+rVV10": -6.5, "r²SCAN": 3.8, "PBEsol": -12.5, "LDA": -82.1, "one-shot HSE06": 37.1}, {"member": "10 layers", "note": "The first empty level of the film lies so near the vacuum's that it may be a state of the vacuum. Some of its molecules are on no cation, and its levels depend on how those are turned, so they aren't compared.", "r²SCAN+rVV10": 3.8, "r²SCAN": 15.4, "PBEsol": 2.0, "LDA": -55.6, "one-shot HSE06": 44.1}], "agreement": {"margin": 3.0, "all methods": {"on_each_member's_sign": {"agree": 2, "disagree": 4}, "on_each_pair's_order": {"agree": 15, "disagree": 0}}, "r²SCAN against r²SCAN+rVV10": {"on_each_member's_sign": {"agree": 5, "disagree": 1}, "on_each_pair's_order": {"agree": 15, "disagree": 0}, "mean_difference": 5.35, "mean_absolute_difference_as_percent_of_the_mean_size": 11.2, "mean_absolute_difference_in_changes_between_members_as_percent_of_their_mean_size": 9.9}, "PBEsol against r²SCAN+rVV10": {"on_each_member's_sign": {"agree": 5, "disagree": 0, "too_close_to_tell": 1}, "on_each_pair's_order": {"agree": 15, "disagree": 0}, "mean_difference": -24.7, "mean_absolute_difference_as_percent_of_the_mean_size": 41.6, "mean_absolute_difference_in_changes_between_members_as_percent_of_their_mean_size": 37.9}, "LDA against r²SCAN+rVV10": {"on_each_member's_sign": {"agree": 5, "disagree": 1}, "on_each_pair's_order": {"agree": 15, "disagree": 0}, "mean_difference": -154.0, "mean_absolute_difference_as_percent_of_the_mean_size": 258.4, "mean_absolute_difference_in_changes_between_members_as_percent_of_their_mean_size": 153.3}, "one-shot HSE06 against r²SCAN+rVV10": {"on_each_member's_sign": {"agree": 3, "disagree": 3}, "on_each_pair's_order": {"agree": 15, "disagree": 0}, "mean_difference": 62.7, "mean_absolute_difference_as_percent_of_the_mean_size": 105.5, "mean_absolute_difference_in_changes_between_members_as_percent_of_their_mean_size": 37.0}, "HSE06 against r²SCAN+rVV10": {"on_each_member's_sign": {"agree": 2, "disagree": 0}, "on_each_pair's_order": {"agree": 1, "disagree": 0}, "mean_difference": 82.8, "mean_absolute_difference_as_percent_of_the_mean_size": 66.3, "mean_absolute_difference_in_changes_between_members_as_percent_of_their_mean_size": 44.7}}}, {"quantity": "the energy of the change from the bare film, against free H2O at 0 K, in eV for the whole cell", "methods_and_checks": ["Single points, in VASP unless another code is named, on r²SCAN+rVV10 structures that the learned potential PET-MAD searched, at 0 K with static nuclei. One-shot HSE06 is HSE06's energy and levels on r²SCAN+rVV10's orbitals, without self-consistency. It hasn't been checked against measurements. A search with twice the effort, from another seed, found a lower form, by over 0.02 J/m², in 3 of 34 films with an ending or moved ions that keep their phase. The largest gain was 0.09 J/m², or 8% of their mean surface energy. The records give the forms so found, but a film with no such start may have missed as much."], "members": [{"member": "2 layers", "note": "The first empty level of the film lies so near the vacuum's that it may be a state of the vacuum. Its polar shift is only rough, and can be off by up to 40% of the crystal's. It's taken from its middle cations' bonded anions alone, as the film is too thin or too rearranged for their whole cages. Some of its molecules are on no cation, and its levels depend on how those are turned, so they aren't compared.", "r²SCAN+rVV10": -10.563, "r²SCAN": -9.38, "PBEsol": -9.396, "LDA": -12.594, "one-shot HSE06": -7.887, "HSE06": -7.902}, {"member": "3 layers", "note": "The first empty level of the film lies so near the vacuum's that it may be a state of the vacuum. Some of its molecules are on no cation, and its levels depend on how those are turned, so they aren't compared.", "r²SCAN+rVV10": -11.131, "r²SCAN": -9.91, "PBEsol": -9.907, "LDA": -13.13, "one-shot HSE06": -8.388, "HSE06": -8.401}, {"member": "4 layers", "note": "The first empty level of the film lies so near the vacuum's that it may be a state of the vacuum. Some of its molecules are on no cation, and its levels depend on how those are turned, so they aren't compared.", "r²SCAN+rVV10": -11.315, "r²SCAN": -10.032, "PBEsol": -9.995, "LDA": -13.327, "one-shot HSE06": -8.466}, {"member": "5 layers", "note": "The first empty level of the film lies so near the vacuum's that it may be a state of the vacuum. Some of its molecules are on no cation, and its levels depend on how those are turned, so they aren't compared.", "r²SCAN+rVV10": -11.535, "r²SCAN": -10.278, "PBEsol": -10.294, "LDA": -13.537, "one-shot HSE06": -8.724}, {"member": "8 layers", "note": "The first empty level of the film lies so near the vacuum's that it may be a state of the vacuum. Some of its molecules are on no cation, and its levels depend on how those are turned, so they aren't compared.", "r²SCAN+rVV10": -12.19, "r²SCAN": -10.881, "PBEsol": -10.91, "LDA": -14.196, "one-shot HSE06": -9.264}, {"member": "10 layers", "note": "The first empty level of the film lies so near the vacuum's that it may be a state of the vacuum. Some of its molecules are on no cation, and its levels depend on how those are turned, so they aren't compared.", "r²SCAN+rVV10": -12.621, "r²SCAN": -11.285, "PBEsol": -11.319, "LDA": -14.615, "one-shot HSE06": -9.612}], "agreement": {"margin": 0.03, "all methods": {"on_each_member's_sign": {"agree": 6, "disagree": 0}, "on_each_pair's_order": {"agree": 15, "disagree": 0}}, "r²SCAN against r²SCAN+rVV10": {"on_each_member's_sign": {"agree": 6, "disagree": 0}, "on_each_pair's_order": {"agree": 15, "disagree": 0}, "mean_difference": 1.26, "mean_absolute_difference_as_percent_of_the_mean_size": 10.9, "mean_absolute_difference_in_changes_between_members_as_percent_of_their_mean_size": 7.7}, "PBEsol against r²SCAN+rVV10": {"on_each_member's_sign": {"agree": 6, "disagree": 0}, "on_each_pair's_order": {"agree": 15, "disagree": 0}, "mean_difference": 1.26, "mean_absolute_difference_as_percent_of_the_mean_size": 10.9, "mean_absolute_difference_in_changes_between_members_as_percent_of_their_mean_size": 7.6}, "LDA against r²SCAN+rVV10": {"on_each_member's_sign": {"agree": 6, "disagree": 0}, "on_each_pair's_order": {"agree": 15, "disagree": 0}, "mean_difference": -2.01, "mean_absolute_difference_as_percent_of_the_mean_size": 17.4, "mean_absolute_difference_in_changes_between_members_as_percent_of_their_mean_size": 1.7}, "one-shot HSE06 against r²SCAN+rVV10": {"on_each_member's_sign": {"agree": 6, "disagree": 0}, "on_each_pair's_order": {"agree": 15, "disagree": 0}, "mean_difference": 2.84, "mean_absolute_difference_as_percent_of_the_mean_size": 24.5, "mean_absolute_difference_in_changes_between_members_as_percent_of_their_mean_size": 16.5}, "HSE06 against r²SCAN+rVV10": {"on_each_member's_sign": {"agree": 2, "disagree": 0}, "on_each_pair's_order": {"agree": 1, "disagree": 0}, "mean_difference": 2.7, "mean_absolute_difference_as_percent_of_the_mean_size": 24.9, "mean_absolute_difference_in_changes_between_members_as_percent_of_their_mean_size": 12.1}}}, {"quantity": "the mean surface stress, in N/m", "methods_and_checks": ["Single points, in VASP unless another code is named, on r²SCAN+rVV10 structures that the learned potential PET-MAD searched, at 0 K with static nuclei. One-shot HSE06 is HSE06's energy and levels on r²SCAN+rVV10's orbitals, without self-consistency. It hasn't been checked against measurements. A search with twice the effort, from another seed, found a lower form, by over 0.02 J/m², in 3 of 34 films with an ending or moved ions that keep their phase. The largest gain was 0.09 J/m², or 8% of their mean surface energy. The records give the forms so found, but a film with no such start may have missed as much."], "members": [{"member": "2 layers", "note": "The first empty level of the film lies so near the vacuum's that it may be a state of the vacuum. Its polar shift is only rough, and can be off by up to 40% of the crystal's. It's taken from its middle cations' bonded anions alone, as the film is too thin or too rearranged for their whole cages. Some of its molecules are on no cation, and its levels depend on how those are turned, so they aren't compared.", "r²SCAN+rVV10": 0.79}, {"member": "3 layers", "note": "The first empty level of the film lies so near the vacuum's that it may be a state of the vacuum. Some of its molecules are on no cation, and its levels depend on how those are turned, so they aren't compared.", "r²SCAN+rVV10": 0.68}, {"member": "4 layers", "note": "The first empty level of the film lies so near the vacuum's that it may be a state of the vacuum. Some of its molecules are on no cation, and its levels depend on how those are turned, so they aren't compared.", "r²SCAN+rVV10": 0.11}, {"member": "5 layers", "note": "The first empty level of the film lies so near the vacuum's that it may be a state of the vacuum. Some of its molecules are on no cation, and its levels depend on how those are turned, so they aren't compared.", "r²SCAN+rVV10": 0.77}, {"member": "8 layers", "note": "The first empty level of the film lies so near the vacuum's that it may be a state of the vacuum. Some of its molecules are on no cation, and its levels depend on how those are turned, so they aren't compared.", "r²SCAN+rVV10": 0.82}, {"member": "10 layers", "note": "The first empty level of the film lies so near the vacuum's that it may be a state of the vacuum. Some of its molecules are on no cation, and its levels depend on how those are turned, so they aren't compared.", "r²SCAN+rVV10": 0.94}]}, {"quantity": "the polar shift in the film's middle, as a percentage of the crystal's", "methods_and_checks": ["Single points, in VASP unless another code is named, on r²SCAN+rVV10 structures that the learned potential PET-MAD searched, at 0 K with static nuclei. One-shot HSE06 is HSE06's energy and levels on r²SCAN+rVV10's orbitals, without self-consistency. It hasn't been checked against measurements. A search with twice the effort, from another seed, found a lower form, by over 0.02 J/m², in 3 of 34 films with an ending or moved ions that keep their phase. The largest gain was 0.09 J/m², or 8% of their mean surface energy. The records give the forms so found, but a film with no such start may have missed as much. With hydrogen on the faces, the levels depend on which of several nearly tied arrangements is lowest. In 33 of our first 94 watered films with several forms, those within 0.1 eV of each other differed by over 0.5 eV in the vacuum's step, and by up to 1.9 eV, or 30% of an ionisation energy."], "members": [{"member": "2 layers", "note": "The first empty level of the film lies so near the vacuum's that it may be a state of the vacuum. Its polar shift is only rough, and can be off by up to 40% of the crystal's. It's taken from its middle cations' bonded anions alone, as the film is too thin or too rearranged for their whole cages. Some of its molecules are on no cation, and its levels depend on how those are turned, so they aren't compared."}, {"member": "3 layers", "note": "The first empty level of the film lies so near the vacuum's that it may be a state of the vacuum. Some of its molecules are on no cation, and its levels depend on how those are turned, so they aren't compared.", "r²SCAN+rVV10": 99.0}, {"member": "4 layers", "note": "The first empty level of the film lies so near the vacuum's that it may be a state of the vacuum. Some of its molecules are on no cation, and its levels depend on how those are turned, so they aren't compared."}, {"member": "5 layers", "note": "The first empty level of the film lies so near the vacuum's that it may be a state of the vacuum. Some of its molecules are on no cation, and its levels depend on how those are turned, so they aren't compared.", "r²SCAN+rVV10": 102.0}, {"member": "8 layers", "note": "The first empty level of the film lies so near the vacuum's that it may be a state of the vacuum. Some of its molecules are on no cation, and its levels depend on how those are turned, so they aren't compared."}, {"member": "10 layers", "note": "The first empty level of the film lies so near the vacuum's that it may be a state of the vacuum. Some of its molecules are on no cation, and its levels depend on how those are turned, so they aren't compared."}]}]}